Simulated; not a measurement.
{"material": "amorphous Al₇₀Si₂₄Ti₆ oxide", "family": "silicate, aluminate and oxynitride glasses", "design": {"Al": 70, "Mg": 0, "Sr": 0, "La": 0, "Y": 0, "Sc": 0, "Ta": 0, "Ti": 6, "nitrogen": 0}, "nominal_atomic_percent": {"Al": 26.41, "Si": 9.06, "Ti": 2.26, "O": 62.26}, "method": "One small cell of this glass, which a learned potential quenched from the melt. r²SCAN in the DFT code relaxed the atoms without spin, in a cell whose volume the potential had set, and HSE06 was run on the result. A gap lies between a cell's highest filled and lowest empty levels at Γ, so tail and defect states count. The formation energy is from the elements' crystals and O₂ and N₂ molecules, with no correction. The quench is many orders of magnitude faster than any real melt's, and the glass has no hydrogen or pores, so a deposited film may be denser or lighter. This composition may crystallise or unmix when it is really melted.", "check_against_measurements": "None of these values has been checked against measurements.", "atoms_in_the_cell": {"Al": 20, "O": 48, "Si": 7, "Ti": 2}, "shows_crystalline_order": false, "formation_energy_ev_per_atom": -3.058, "r2scan_gap_ev": 2.925, "hse06_gap_ev": 4.36, "relaxation": {"converged": true, "steps": 6, "energy_change_ev": -0.091, "largest_force_left_ev_per_angstrom": 0.044}, "structure_from_the_learned_potential": {"cubic_cell_side_angstrom": 9.861, "positions_angstrom": {"Al": [[9.272, 1.189, 6.094], [9.739, 7.194, 6.5], [5.537, 7.029, 3.726], [0.783, 0.196, 3.403], [4.483, 1.847, 9.071], [6.852, 4.355, 8.931], [7.455, 9.016, 2.708], [4.003, 3.179, 6.276], [5.57, 8.878, 0.427], [1.883, 2.981, 3.806], [8.08, 6.163, 1.849], [0.426, 7.812, 2.074], [7.001, 1.192, 0.05], [6.994, 2.196, 5.332], [9.243, 3.651, 0.153], [9.297, 5.194, 4.112], [0.164, 0.676, 9.15], [9.21, 4.172, 6.824], [3.213, 7.72, 2.466], [3.226, 7.743, 5.795]], "O": [[8.399, 0.006, 9.24], [6.842, 7.929, 6.795], [6.009, 6.132, 5.139], [3.933, 7.806, 4.182], [7.12, 2.067, 3.604], [7.587, 0.598, 6.074], [8.985, 7.52, 0.8], [1.033, 4.208, 7.165], [6.732, 7.82, 9.479], [2.696, 9.342, 6.212], [9.515, 6.523, 3.0], [6.868, 7.301, 2.479], [4.432, 6.142, 2.544], [0.499, 0.965, 7.464], [9.244, 7.605, 8.114], [8.093, 2.39, 0.912], [3.482, 4.761, 6.686], [1.549, 1.629, 2.553], [1.677, 6.758, 6.279], [5.489, 0.408, 9.178], [5.41, 3.742, 1.928], [1.732, 8.652, 3.04], [1.901, 6.899, 1.392], [8.509, 3.858, 8.4], [7.653, 4.898, 0.633], [3.318, 1.883, 0.507], [9.196, 9.323, 2.719], [6.654, 8.879, 4.294], [0.631, 2.271, 0.039], [0.539, 4.821, 0.68], [9.034, 5.671, 5.848], [3.502, 1.98, 7.587], [1.311, 9.856, 0.426], [2.076, 6.042, 8.705], [5.616, 2.862, 5.965], [8.561, 2.805, 5.954], [9.084, 8.506, 5.533], [3.264, 4.738, 0.691], [6.017, 2.791, 9.204], [7.847, 4.759, 3.168], [6.287, 5.476, 7.772], [3.127, 3.949, 3.183], [0.504, 3.889, 4.146], [6.69, 0.073, 1.45], [4.373, 7.225, 6.952], [0.69, 0.992, 4.943], [4.221, 8.531, 1.356], [2.826, 2.354, 5.195]], "Si": [[2.121, 5.388, 7.223], [4.061, 4.623, 2.107], [8.283, 8.124, 9.282], [1.846, 1.482, 0.918], [5.827, 6.593, 6.698], [7.491, 8.853, 5.673], [1.91, 5.593, 0.39]], "Ti": [[2.186, 1.092, 6.447], [7.112, 3.3, 2.312]]}}, "structure_relaxed_by_dft": {"cubic_cell_side_angstrom": 9.861, "positions_angstrom": {"Al": [[9.271, 1.121, 6.084], [9.724, 7.188, 6.498], [5.541, 7.013, 3.728], [0.779, 0.203, 3.386], [4.483, 1.837, 9.05], [6.846, 4.363, 8.934], [7.451, 9.01, 2.701], [4.005, 3.198, 6.247], [5.546, 8.877, 0.428], [1.891, 2.98, 3.794], [8.071, 6.166, 1.84], [0.43, 7.81, 2.067], [6.985, 1.201, 0.064], [6.991, 2.207, 5.361], [9.236, 3.659, 0.15], [9.301, 5.185, 4.1], [0.162, 0.678, 9.15], [9.216, 4.157, 6.82], [3.219, 7.722, 2.468], [3.237, 7.756, 5.802]], "O": [[8.396, 0.012, 9.231], [6.85, 7.904, 6.784], [5.977, 6.117, 5.148], [3.931, 7.799, 4.186], [7.14, 2.078, 3.637], [7.562, 0.59, 6.086], [8.98, 7.54, 0.804], [1.027, 4.24, 7.188], [6.722, 7.822, 9.492], [2.739, 9.381, 6.225], [9.5, 6.531, 3.004], [6.855, 7.3, 2.467], [4.445, 6.139, 2.541], [0.504, 0.946, 7.456], [9.233, 7.575, 8.121], [8.083, 2.396, 0.926], [3.474, 4.78, 6.631], [1.551, 1.627, 2.528], [1.674, 6.774, 6.285], [5.493, 0.403, 9.166], [5.41, 3.718, 1.964], [1.721, 8.647, 3.047], [1.906, 6.88, 1.409], [8.492, 3.829, 8.389], [7.663, 4.901, 0.621], [3.314, 1.876, 0.484], [9.19, 9.333, 2.721], [6.664, 8.856, 4.296], [0.628, 2.266, 0.025], [0.55, 4.822, 0.652], [9.028, 5.66, 5.838], [3.487, 2.009, 7.573], [1.32, 9.85, 0.406], [2.132, 6.046, 8.71], [5.632, 2.898, 6.006], [8.592, 2.769, 5.952], [9.096, 8.553, 5.58], [3.276, 4.729, 0.703], [6.004, 2.795, 9.202], [7.844, 4.75, 3.157], [6.267, 5.472, 7.769], [3.131, 3.971, 3.205], [0.508, 3.884, 4.122], [6.677, 0.069, 1.447], [4.376, 7.25, 6.971], [0.705, 0.993, 4.935], [4.191, 8.568, 1.36], [2.834, 2.337, 5.183]], "Si": [[2.135, 5.402, 7.228], [4.07, 4.62, 2.122], [8.271, 8.127, 9.286], [1.85, 1.471, 0.897], [5.818, 6.585, 6.697], [7.485, 8.846, 5.679], [1.933, 5.59, 0.39]], "Ti": [[2.2, 1.112, 6.456], [7.109, 3.293, 2.339]]}}, "run_times": ["a learned potential's quench at 7 K/ps in LAMMPS, 4 melts to a run, 4 runs (400 to 403 atoms): 4,121 to 5,022 s each on 4 vCPUs (AMD EPYC).", "a learned potential's quench of 6 small cells in LAMMPS (82 atoms): 229 s on 4 vCPUs (AMD EPYC).", "r²SCAN relaxation, 6 runs (77 to 82 atoms): 17 to 44 s each on 16 vCPUs (AMD EPYC, Intel Xeon).", "r²SCAN single point, 6 runs (77 to 82 atoms): 5 to 7 s each on 16 vCPUs (AMD EPYC).", "HSE06 single point, 6 runs (77 to 82 atoms): 12 to 38 s each on 16 vCPUs (AMD EPYC, Intel Xeon)."]}